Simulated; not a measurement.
{"property": "nucleation of a metal on a surface: a small cluster, flat against heaped", "metal": "W", "atoms": 3, "substrate": "bare C54-TiSi₂(001)", "series": ["W clusters on bare C54-TiSi₂(001), by the number of atoms", "Clusters of 3 atoms on bare C54-TiSi₂(001), by the metal", "Clusters of 3 W atoms, by the substrate"], "slab": "The slab was cut from the bulk crystal, with 4 atomic layers. The lowest 2 are held at the bulk's places. Its cell has 96 atoms. This four-layer slab takes a slight (2×1) distortion, which is calculated and not a measured one. This clean face is only metastable. ", "method": "Plane-wave PAW DFT, with a dipole correction, a 3×3 k-mesh and 0.15 eV of Gaussian smearing, from which the energies are extrapolated to none. r²SCAN+rVV10 (cutoff 450 eV) chose the structures. RPBE (420 eV) and PBEsol (420 eV) relaxed those again wherever they give a value, with no wider search. All are on r²SCAN+rVV10's lattice. In the DFT code each final energy had a search for lower electronic states with collinear spins, which doesn't try every magnetic order. There is no spin–orbit, zero-point or thermal term, and no vibrations were calculated. The free atom is in each method's lowest state, which needn't be the real atom's.", "search": "The learned potentials PET-MAD-S v1.6.0 and PET-OMat-S v1.0.0 (with D3) and a third one relaxed 370 random, grown and altered starts, and any that split or came within 4.3 Å of its periodic image was dropped. r²SCAN+rVV10 at 450 eV on a 2×2 k-mesh shifted off Γ began to relax 13 of their low structures, and went on with 3, of which 2 had the full settings. A potential also chose some of the relaxations' steps, but every structure here ends on DFT's own forces (at most 0.06 eV/Å, or 0.08 in the other relaxed methods).", "definitions": "A cluster is heaped if an atom sits on top of others, or stands over 1.2 Å above one and clearly further from the slab, so an upright one counts. Any other is called flat, and can be tilted, puckered or even three-dimensional. Either may be a saddle. One under which a bond of the slab has parted counts apart, as reacted. Reactions, alloying and defects weren't searched for. But for their difference, the energies are of the lower of flat and heaped, and a positive binding is a gain.", "known_errors": "This method missed our own marks against measurements. In r²SCAN+rVV10, dimers' binding on metals had a median error of 47% (0.09 eV; always guessing the measured median gives 34%), too strong in 6 of 14, with the right sign in 10 of 11 changes over 0.1 eV. Lone atoms' binding, nearly all on metals, had a median error of 26% (0.53 eV; always guessing the measured median gives 15%), too strong in 21 of 26, with the right sign in 48 of 62 changes over 0.1 eV. Whether the flat cluster of six is the lower gave the observed wetting in 50 of 59 pairs, and wrongly said 'wets' in 9 and 'does not wet' in 0, while guessing that metals alone are wetted gets 50. No nitride, silica or passivated face was among these. A search of twice the effort from another seed, on 25 random pairs of this sort, ended over 0.1 eV lower for 8 of 129 structures and as much higher for 1 (by at most 1.2 eV, or 11% of that one's binding against free atoms). It found 6 forms that the first hadn't, and missed 3. With a denser mesh (and a metal one layer thicker) or a wider sheet, the binding per atom of 12 clusters of four against free atoms moved by at most 0.09 eV (2%). Heaped less flat moved by at most 0.11 eV (10% of its mean size), but for one case whose new search missed the lowest heap, by 2.0 eV.", "doubts": ["Some of these results are doubtful; see the notes after them."], "energies_eV": {"binding per atom, against lone adatoms": {"r²SCAN+rVV10": 1.06, "RPBE": 1.01, "PBEsol": 1.07}, "binding of the last atom, against a lone adatom": {"r²SCAN+rVV10": 1.86, "RPBE": 1.76, "PBEsol": 1.83}, "energy per atom over the bulk metal": {"r²SCAN+rVV10": 2.2, "RPBE": 1.89, "PBEsol": 2.05}, "binding per atom, against free atoms": {"r²SCAN+rVV10": 6.15, "RPBE": 5.76, "PBEsol": 7.09}}, "agreement_on_the_sign": {"binding per atom, against lone adatoms": "all 3 methods agree"}, "forms_not_found": {"heaped": "The potentials' search gave no heaped structure, so DFT tried none."}, "reacted_over_the_lowest_intact_in_r²SCAN+rVV10_eV": -3.28, "structures_in_r²SCAN+rVV10": {"surface_cell_ang": [[12.55, 0.0], [-1.76, 12.49]], "flat": {"shape": "planar", "raised_atoms": 0, "distances_between_neighbours_ang": [2.53, 2.53, 2.54], "each_atom's_nearest_in_the_slab_ang": ["Si 2.51, Si 2.51, Ti 2.51", "Si 2.50, Ti 2.50, Si 2.51", "Ti 2.50, Si 2.52, Si 2.52"], "heights_over_the_clean_slab's_highest_atom_but_H_ang": [1.7, 1.8, 1.84], "largest_move_of_a_slab_atom_but_H_ang": 0.44, "bader_charge_e": -0.39, "atoms'_Hirshfeld_moments_muB": [0.0, 0.0, 0.0], "moment_of_the_cell_muB": 1.9, "work_function_eV": 3.92, "binding_within_the_cluster_lifted_off_and_frozen_eV": 6.65, "binding_of_that_frozen_cluster_to_the_slab_eV": 11.8, "distance_to_its_periodic_image_ang": 10.1, "atoms_from_its_middle_ang": ["W -1.37 -0.49 -0.08", "W 1.11 -0.95 0.02", "W 0.26 1.44 0.06"], "nearest_slab_atoms_ang": ["Si 0.97 -2.74 -1.72", "Ti 0.11 0.07 -2.03", "Si -2.89 0.65 -1.71", "Si -1.83 -2.31 -1.75", "Si 2.87 -0.47 -1.71", "Si 1.87 2.21 -1.72", "Si -0.92 2.89 -1.63"]}, "reacted": {"shape": "planar", "distances_between_neighbours_ang": [2.56, 2.75], "each_atom's_nearest_in_the_slab_ang": ["Si 2.35, Ti 2.41, Si 2.53", "Si 2.38, Si 2.51, Si 2.53", "Si 2.48, Si 2.51, Si 2.53, Si 2.55, Ti 2.78, Ti 2.78"], "heights_over_the_clean_slab's_highest_atom_but_H_ang": [1.37, -0.13, -0.15], "slab_bonds_parted": {"Si–Si": 7, "Si–Ti": 7, "Ti–Ti": 1}, "largest_move_of_a_slab_atom_but_H_ang": 2.24, "bader_charge_e": -0.36, "atoms'_Hirshfeld_moments_muB": [0.0, 0.0, 0.0], "moment_of_the_cell_muB": 0.0, "work_function_eV": 4.29, "distance_to_its_periodic_image_ang": 9.0, "atoms_from_its_middle_ang": ["W 1.73 0.32 1.00", "W 0.18 -1.06 -0.49", "W -1.91 0.74 -0.51"], "nearest_slab_atoms_ang": ["Si 3.00 -1.07 -0.40", "Si 0.58 -1.68 -2.75", "Ti 0.65 1.82 -0.54", "Si -0.53 0.82 -2.56", "Si -2.09 -2.11 -0.28", "Si -4.41 0.49 -0.54", "Si 1.34 -3.20 0.19", "Si 2.36 2.77 1.12", "Si -1.34 3.05 0.36", "Si -3.20 1.58 -2.55", "Ti -2.39 -1.03 -2.60", "Ti -3.82 2.94 -0.34", "Ti 4.09 1.33 -0.40", "Ti 2.20 0.46 -2.48"]}}, "lone_adatom": {"binding_against_the_free_atom_eV": {"r²SCAN+rVV10": 5.09, "RPBE": 4.75, "PBEsol": 6.02}, "in_r²SCAN+rVV10": {"each_atom's_nearest_in_the_slab_ang": ["Si 2.31, Si 2.31"], "heights_over_the_clean_slab's_highest_atom_but_H_ang": [1.65], "largest_move_of_a_slab_atom_but_H_ang": 0.22, "bader_charge_e": -0.9, "atoms'_Hirshfeld_moments_muB": [0.2], "moment_of_the_cell_muB": 0.2, "work_function_eV": 3.62}}, "free_atom's_unpaired_electrons": {"r²SCAN+rVV10": 6.0, "RPBE": 6.0, "PBEsol": 6.0}, "bulk_metal_cohesive_energy_eV": {"r²SCAN+rVV10": 8.35, "RPBE": 7.65, "PBEsol": 9.14}, "clean_slab_in_r²SCAN+rVV10": {"work_function_eV": 3.84}, "other_runs": "Those of the lone adatom, the clean slab and the other references are in this pair's record of two atoms, and each smaller cluster's in its own.", "notes_on_the_results": {"doubts": ["With 1, 2 and 3 W a reacted structure lies lower in r²SCAN+rVV10, so the intact ones that the energies use are only metastable."]}, "run_times": ["relaxations with a learned potential, and not DFT, 3 runs (99 atoms): 1 to 25 s each on one shared H100.", "search for a cluster's structures on the learned potential PET-MAD-S v1.6.0 (99 atoms): 792 s on 8 vCPUs (AMD EPYC).", "search for a cluster's structures on the learned potential PET-OMat-S v1.0.0 (99 atoms): 458 s on 8 vCPUs (AMD EPYC).", "r²SCAN+rVV10 points of a first look at a cluster, in the DFT code, 8 runs (99 atoms): 134 to 635 s each on 16 vCPUs (AMD EPYC, Intel Xeon, Intel Xeon 6975P-C).", "r²SCAN+rVV10 points of a first look at a cluster (first steps chosen on PET-MAD-S v1.6.0, corrected to them), in the DFT code, 2 runs (99 atoms): 139 to 275 s each on 16 vCPUs (AMD EPYC, Intel Xeon 6975P-C).", "r²SCAN+rVV10 points of a first look at a cluster (first steps chosen on PET-OMat-S v1.0.0, corrected to them), in the DFT code, 3 runs (99 atoms): 213 to 532 s each on 16 vCPUs (AMD EPYC, Intel Xeon, Intel Xeon 6975P-C).", "r²SCAN+rVV10 points that relax a cluster, in the DFT code (99 atoms): 122 s on 8 vCPUs (AMD EPYC).", "r²SCAN+rVV10 points that relax a cluster (first steps chosen on PET-OMat-S v1.0.0, corrected to them), in the DFT code (99 atoms): 1,109 s on 16 vCPUs (AMD EPYC).", "r²SCAN+rVV10 points that relax a cluster, with the search for lower states, in the DFT code, 2 runs (99 atoms): 528 to 558 s each on 32 vCPUs (AMD EPYC).", "RPBE points that relax a cluster, with the search for lower states, in the DFT code (99 atoms): 981 s on 32 vCPUs (Intel Xeon).", "PBEsol points that relax a cluster, with the search for lower states, in the DFT code (99 atoms): 333 s on 32 vCPUs (AMD EPYC).", "r²SCAN+rVV10 single points of a cluster lifted off its slab, with the search for lower states, in the DFT code (3 atoms): 862 s on 8 vCPUs (Intel Xeon)."]}